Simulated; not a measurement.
{"material": "P6₃/mmc Ta₃AlC₂(0001) on Pna2₁ LiB₃O₅(100)", "family": "metals on semiconductors and insulators", "design": {"substrate": "LiB3O5", "film": "Ta3AlC2", "fit": 1}, "method": "One abrupt interface between two stoichiometric slabs in vacuum, at 0 K, with the film strained to the substrate. Indices are on the axes of each space group's standard setting. Each crystal was relaxed beforehand in r²SCAN+rVV10 in VASP. The learned potential PET-MAD ranked its faces and endings, and with D3 chose the arrangement, and but for magnetic metals and some other magnets set the film's thinning and inner displacements and each slab's far face, which DFT holds as they are. r²SCAN+rVV10 in our DFT code (PAW, 480 eV, dipole correction) relaxed up to 6 Å on each side of the interface, and the same atoms of each slab alone, for up to three pairs of endings. The values are those of the pair with the highest work of separation less the cost of its two cuts, which is the potential's less what the bare slabs gain in DFT. Band edges are those of the unstrained bulk crystals in HSE06, plus any spin–orbit shift from r²SCAN in VASP, lined up by the atoms' potentials in each slab's middle, and followed to the interface along any field there.", "check_against_measurements": {"summary": "The barriers were compared with published measurements on 249 pairs, whatever face was measured and with a pair's two barriers related by its measured gap, and were 0.45 eV off for electrons and 0.53 for holes (root mean square), with the largest misses on wide gaps. Their differences between two substrates under one metal beat predicting none, though for electrons only narrowly without the gaps of over 5 eV, but those between two metals on one substrate didn't: they were 0.44 eV off against 0.38, though 70% of those measured at 0.2 eV or more had the right sign. The works were compared with those of 62 pairs, mostly from liquid drops on ceramics or glass and then raised by 28% (the median by which the solid metals' calculated surface energies exceed their liquids' measured surface tensions), and were 0.76 J/m² too high on average, most of all on nitrides, SiC and diamond, and their differences were worse than predicting none (1.04 against 0.54 J/m²). The dipole is unchecked. Where two metals' barriers were calculated to differ by 0.65 eV or more, the measured difference was typically a third of that, so a ranking of metals is the calculation's, and may not hold in real contacts. The 25 electron barriers that were calculated at 0.6 eV or less, with 1.5 eV or more for holes, were 0.5 eV too low on average. About a fifth of the library was added after this comparison: most of its magnets, ordered alloys and semimetals, every crystal of over 24 atoms, and those with Pr, Nd or a noble gas. Eleven electron barriers with those metals, seven of them Cr's, were then 0.77 eV off, or 0.43 without Cr on BN, which was 2.2 eV too low. Three more were stopped unfinished.", "properties": {"electron barrier": {"bar": "missed, with an error in a change of substrate of 0.63 eV, against a bar of 0.40 and 1.31 for predicting no change", "least_change_taken_as_resolved": "0.65 eV"}, "hole barrier": {"bar": "missed, with an error in a change of substrate of 0.80 eV, against a bar of 0.40 and 1.71 for predicting no change", "least_change_taken_as_resolved": "0.8 eV"}}, "failed": {"a barrier's change between two metals on one substrate": "an error of 0.44 eV, against a bar of 0.40 and 0.38 for predicting no change", "work of separation": "an error in a change of 1.04 J/m², against a bar of 0.45 and 0.54 for predicting no change"}}, "known_limit": "Against measurements of liquid metals on crystals with a gap, this method's works of separation did worse than predicting no change. They are those of ideal, clean faces, and can be many times the measured ones, above all on diamond, SiC and nitrides.", "warnings": ["Only those faces of LiB₃O₅ that have small cells were tried, so it may have one of lower energy.", "Nothing tests how far the two crystals would react in time, or whether this interface could be grown. Other faces, endings or oxygen contents can give very different values."], "caution": "Some of these results are doubtful; see the notes after them.", "substrate": {"formula": "LiB3O5", "space_group": "Pna2_1", "lattice_lengths_A": [8.302, 7.328, 5.168], "face": "(100)", "cells_in_the_ending": 1, "outer_planes_before_relaxing": "O, B at 0.4 Å, BO at 0.7 Å, LiO₂ at 1.2 Å (the cut goes through a plane of O₂, and leaves it partly filled, with O)", "on_the_relaxed_bare_face": "each element's outermost atom lies at a depth of 0.0 Å for O, 0.5 Å for B and 1.2 Å for Li", "hse06_gap_eV": 8.42, "r2scan_rvv10_gap_without_spin_orbit_coupling_eV": 7.15, "spin_orbit_coupling_included": false, "bare_ionisation_energy_eV": 8.87, "bare_electron_affinity_eV": 0.45}, "film": {"formula": "Ta3AlC2", "space_group": "P6_3/mmc", "lattice_lengths_A": [3.081, 3.081, 19.154], "face": "(0001)", "cells_in_the_ending": 1, "outer_planes_before_relaxing": "Ta, C at 1.3 Å, Ta at 2.6 Å", "on_the_relaxed_bare_face": "each element's outermost atom lies at a depth of 0.0 Å for Ta, 1.3 Å for C and 7.5 Å for Al", "note": "The lattice lengths are the unstrained crystal's, and the bare levels the strained film's.", "bare_work_function_eV": 5.11}, "fit": "10 cells of Ta₃AlC₂(0001) on 2 of LiB₃O₅(100), with [1-100] along [001], in 75.7 Å² and 300 atoms; the film is strained by −3.2% and −4.9% in the plane and +2.8% along its normal", "values": {"electron_barrier_eV": 3.84, "hole_barrier_eV": 4.58, "work_of_separation_J_per_m2": 1.3, "shortest_distance_across_A": 2.17, "interface_dipole_eV": 0.82}, "standard_errors": {}, "definitions": {"electron_barrier_eV": "The substrate's conduction edge less the Fermi level.", "hole_barrier_eV": "The Fermi level less the substrate's valence edge.", "work_of_separation_J_per_m2": "The energy to part the interface into two relaxed slabs, with the film still strained.", "shortest_distance_across_A": "The shortest distance between an atom of the substrate and one of the film.", "interface_dipole_eV": "How far joining raises the film's levels against the substrate's, from where a common vacuum level puts them."}, "search": ["the learned potential PET-MAD, with D3's dispersion, relaxed 64 placings of 4 pairs of endings, and has a work of separation of 1.82 J/m² for this one", "LiB₃O₅ ends, before relaxing and in one cell of its face, in O, B at 0.4 Å, BO at 0.7 Å, LiO₂ at 1.2 Å (the cut goes through a plane of O₂, and leaves it partly filled, with O)", "Ta₃AlC₂ ends, before relaxing and in one cell of its face, in Ta, C at 1.3 Å, Ta at 2.6 Å"], "other_endings": ["in the same DFT with LiB₃O₅ ending in LiO, B at 1.1 Å, O₂ at 1.6 Å, BO at 2.3 Å (the cut goes through a plane of LiO₂, and leaves it partly filled, with LiO), which ranks 0.41 J/m² behind: electron barrier 1.96 eV, hole barrier 6.46 eV, dipole +2.44 eV and work of separation 0.94 J/m², with a bare ionisation energy of 9.12 eV for LiB₃O₅ and Ta–O nearest across (its joined cell's furthest atom, of O, moved 0.95 Å; less sure, for the start of a reaction or of mixing)", "in the same DFT with LiB₃O₅ ending in LiO, B at 1.1 Å, O₂ at 1.6 Å, BO at 2.3 Å (the cut goes through a plane of LiO₂, and leaves it partly filled, with LiO) and Ta₃AlC₂ ending in Al, Ta at 2.2 Å, which ranks 0.63 J/m² behind: electron barrier 1.48 eV, hole barrier 6.94 eV, dipole +1.97 eV and work of separation 0.67 J/m², with a bare ionisation energy of 9.12 eV for LiB₃O₅, a bare work function of 4.15 eV for Ta₃AlC₂ and Al–O nearest across (its joined cell's furthest atom, of B, moved 0.71 Å)"], "bonding": "shortest distance across 2.17 Å (Ta–O, the film's atom first); contacts within 1.17 times their covalent radii and 0.7 Å of both atoms' shortest: Ta–O 11.9 per nm² at 2.17–2.67 Å, Ta–B 14.5 per nm² at 2.34–2.63 Å, Ta–Li 1.3 per nm² at 3.09 Å", "structure": {"cell_A": [[5.168, 0.0, 0.0], [0.0, 14.656, 0.0], [0.0, 0.0, 53.76]], "symbols": "O B B O O O Li O B B O Li O O O B B O O B B O O O Li O B B O Li O O O B B O O B B O O O Li O B B O Li O O O B B O O B B O O O Li O B B O Li O O O B B O O B B O O O Li O B B O Li O O O B B O O B B O O O Li O B B O Li O O O B B O O B B O O O Li O B B O Li O O O B B O O B B O O O Li O B B O Li O O O B B O O B B O O O Li O B B O Li O O O B B O O B B O O O Li O B B O Li O O O B B O Al Ta C Ta C Ta Al Ta C Ta C Ta Al Ta C Ta C Ta Al Ta C Ta C Ta Al Ta C Ta C Ta Al Ta C Ta C Ta Al Ta C Ta C Ta Al Ta C Ta C Ta Al Ta C Ta C Ta Al Ta C Ta C Ta Al Ta C Ta C Ta Al Ta C Ta C Ta Al Ta C Ta C Ta Al Ta C Ta C Ta Al Ta C Ta C Ta Al Ta C Ta C Ta Al Ta C Ta C Ta Al Ta C Ta C Ta Al Ta C Ta C Ta Al Ta C Ta C Ta", "substrate_atoms": 180, "positions_from_the_learned_potential_A": [[3.68, 0.76, 7.21], [2.97, 7.09, 7.78], [3.41, 2.06, 7.68], [4.26, 3.02, 7.9], [3.58, 5.86, 8.04], [1.71, 14.61, 8.3], [2.76, 4.11, 8.43], [2.06, 2.29, 8.11], [1.46, 1.24, 8.75], [4.42, 6.06, 9.13], [0.21, 5.12, 9.44], [5.06, 3.16, 9.56], [4.26, 7.16, 9.88], [0.8, 1.46, 9.9], [2.26, 4.6, 10.34], [1.23, 5.5, 10.31], [0.18, 0.37, 10.68], [1.19, 6.66, 11.02], [3.78, 2.99, 11.18], [2.86, 4.08, 11.56], [3.79, 1.84, 11.9], [4.81, 0.92, 11.91], [3.61, 5.17, 12.22], [1.8, 3.64, 12.47], [2.58, 6.84, 12.49], [2.73, 1.47, 12.71], [1.83, 2.45, 13.12], [4.41, 4.88, 13.28], [0.14, 5.86, 13.69], [5.16, 0.49, 13.91], [4.39, 3.69, 13.93], [1.03, 2.15, 14.18], [2.23, 6.41, 14.49], [1.22, 5.49, 14.49], [0.27, 3.25, 14.84], [1.22, 4.33, 15.2], [3.81, 0.67, 15.35], [2.86, 6.91, 15.71], [3.8, 1.83, 16.06], [4.82, 2.75, 16.06], [3.61, 5.82, 16.37], [1.8, 0.03, 16.62], [2.58, 4.15, 16.64], [2.73, 2.2, 16.86], [1.83, 1.21, 17.27], [4.41, 6.12, 17.43], [0.14, 5.13, 17.84], [5.16, 3.17, 18.06], [4.39, 7.3, 18.08], [1.03, 1.51, 18.33], [2.23, 4.58, 18.64], [1.22, 5.5, 18.64], [0.27, 0.42, 18.99], [1.22, 6.66, 19.35], [3.81, 2.99, 19.5], [2.86, 4.08, 19.86], [3.8, 1.83, 20.21], [4.82, 0.92, 20.21], [3.61, 5.17, 20.52], [1.8, 3.64, 20.77], [2.58, 6.84, 20.8], [2.73, 1.47, 21.01], [1.83, 2.45, 21.42], [4.41, 4.88, 21.58], [0.14, 5.86, 21.99], [5.16, 0.49, 22.21], [4.39, 3.69, 22.23], [1.03, 2.16, 22.51], [2.35, 6.2, 22.71], [1.22, 5.43, 22.77], [0.23, 3.23, 23.15], [1.14, 4.33, 23.57], [3.77, 0.61, 23.85], [2.72, 6.92, 23.9], [3.79, 1.77, 24.53], [4.76, 2.73, 24.41], [3.24, 5.98, 24.97], [1.63, 0.14, 24.89], [2.19, 4.27, 25.25], [2.84, 2.08, 25.54], [1.87, 1.1, 25.78], [3.74, 6.38, 26.14], [4.2, 5.36, 26.99], [4.9, 3.34, 26.31], [3.96, 7.67, 26.59], [1.12, 1.1, 26.95], [1.22, 4.34, 27.02], [0.49, 5.47, 27.37], [0.42, 14.53, 27.37], [1.06, 6.74, 27.03], [3.68, 8.09, 7.21], [2.97, 14.42, 7.78], [3.41, 9.39, 7.68], [4.26, 10.34, 7.9], [3.58, 13.19, 8.04], [1.71, 7.28, 8.3], [2.76, 11.44, 8.43], [2.06, 9.62, 8.11], [1.46, 8.57, 8.75], [4.42, 13.38, 9.13], [0.21, 12.45, 9.44], [5.06, 10.49, 9.56], [4.26, 14.49, 9.88], [0.8, 8.79, 9.9], [2.26, 11.93, 10.34], [1.23, 12.83, 10.31], [0.18, 7.7, 10.68], [1.19, 13.98, 11.02], [3.78, 10.32, 11.18], [2.86, 11.41, 11.56], [3.79, 9.17, 11.9], [4.81, 8.25, 11.91], [3.61, 12.5, 12.22], [1.8, 10.96, 12.47], [2.58, 14.17, 12.49], [2.73, 8.8, 12.71], [1.83, 9.78, 13.12], [4.41, 12.2, 13.28], [0.14, 13.19, 13.69], [5.16, 7.82, 13.91], [4.39, 11.02, 13.93], [1.03, 9.48, 14.18], [2.23, 13.74, 14.49], [1.22, 12.82, 14.49], [0.27, 10.58, 14.84], [1.22, 11.66, 15.2], [3.81, 8.0, 15.35], [2.86, 14.24, 15.71], [3.8, 9.16, 16.06], [4.82, 10.08, 16.06], [3.61, 13.15, 16.37], [1.8, 7.36, 16.62], [2.58, 11.48, 16.64], [2.73, 9.52, 16.86], [1.83, 8.54, 17.27], [4.41, 13.44, 17.43], [0.14, 12.46, 17.84], [5.16, 10.5, 18.06], [4.39, 14.63, 18.08], [1.03, 8.84, 18.33], [2.23, 11.91, 18.64], [1.22, 12.83, 18.64], [0.27, 7.74, 18.99], [1.22, 13.98, 19.35], [3.81, 10.32, 19.5], [2.86, 11.41, 19.86], [3.8, 9.16, 20.21], [4.82, 8.24, 20.21], [3.61, 12.5, 20.52], [1.8, 10.96, 20.77], [2.58, 14.17, 20.8], [2.73, 8.8, 21.01], [1.83, 9.78, 21.42], [4.41, 12.2, 21.58], [0.14, 13.19, 21.99], [5.16, 7.82, 22.21], [4.39, 11.02, 22.23], [1.02, 9.5, 22.48], [2.23, 13.69, 22.89], [1.18, 12.81, 22.84], [0.24, 10.57, 23.12], [1.13, 11.67, 23.57], [3.75, 7.93, 23.59], [2.74, 14.24, 24.13], [3.7, 9.14, 24.21], [4.72, 10.03, 24.28], [3.31, 13.13, 25.01], [1.51, 7.48, 24.45], [2.19, 11.4, 25.18], [2.61, 9.52, 24.97], [1.61, 8.59, 25.18], [3.87, 13.22, 26.22], [4.26, 12.01, 26.85], [4.79, 10.29, 26.15], [4.2, 14.41, 26.88], [0.76, 8.84, 26.19], [1.32, 10.97, 26.95], [0.55, 12.02, 27.35], [0.19, 7.9, 27.03], [1.17, 13.32, 27.1], [0.46, 5.7, 46.55], [3.91, 5.71, 44.31], [4.78, 7.17, 43.01], [0.48, 5.71, 41.67], [3.94, 5.71, 40.33], [4.8, 7.17, 39.01], [0.51, 5.7, 36.75], [4.81, 7.17, 34.48], [3.93, 5.72, 33.18], [0.48, 5.72, 31.82], [4.76, 7.17, 30.45], [3.91, 5.63, 29.23], [0.46, 8.63, 46.55], [3.91, 8.64, 44.31], [4.78, 10.1, 43.01], [0.48, 8.64, 41.67], [3.94, 8.64, 40.33], [4.8, 10.1, 39.01], [0.51, 8.64, 36.75], [4.81, 10.11, 34.48], [3.94, 8.64, 33.16], [0.48, 8.64, 31.79], [4.79, 10.09, 30.38], [3.9, 8.61, 29.13], [3.04, 7.17, 46.55], [1.33, 7.17, 44.31], [2.2, 8.64, 43.01], [3.07, 7.17, 41.67], [1.35, 7.17, 40.33], [2.22, 8.64, 39.01], [3.09, 7.17, 36.75], [2.22, 8.64, 34.48], [1.35, 7.18, 33.17], [3.06, 7.18, 31.81], [2.18, 8.65, 30.42], [1.3, 7.14, 29.17], [0.46, 11.56, 46.55], [3.91, 11.57, 44.31], [4.78, 13.03, 43.01], [0.48, 11.57, 41.67], [3.94, 11.57, 40.33], [4.8, 13.03, 39.01], [0.51, 11.57, 36.75], [4.81, 13.04, 34.48], [3.94, 11.56, 33.16], [0.48, 11.55, 31.79], [4.77, 13.05, 30.5], [3.94, 11.62, 29.17], [3.04, 10.1, 46.55], [1.33, 10.1, 44.31], [2.2, 11.57, 43.01], [3.07, 10.1, 41.67], [1.35, 10.1, 40.33], [2.22, 11.57, 39.01], [3.09, 10.1, 36.75], [2.22, 11.57, 34.48], [1.36, 10.1, 33.16], [3.07, 10.09, 31.78], [2.19, 11.55, 30.44], [1.33, 10.17, 28.96], [0.46, 14.49, 46.55], [3.91, 14.5, 44.31], [4.78, 1.31, 43.01], [0.48, 14.5, 41.67], [3.94, 14.5, 40.33], [4.8, 1.31, 39.01], [0.51, 14.5, 36.75], [4.81, 1.31, 34.48], [3.93, 14.49, 33.18], [0.49, 14.49, 31.85], [4.8, 1.3, 30.54], [3.92, 14.54, 29.22], [3.04, 13.03, 46.55], [1.33, 13.03, 44.31], [2.2, 14.5, 43.01], [3.07, 13.03, 41.67], [1.35, 13.03, 40.33], [2.22, 14.5, 39.01], [3.09, 13.03, 36.75], [2.22, 14.5, 34.48], [1.35, 13.02, 33.18], [3.06, 13.02, 31.83], [2.21, 14.54, 30.55], [1.34, 13.12, 29.27], [0.46, 2.77, 46.55], [3.91, 2.78, 44.31], [4.78, 4.24, 43.01], [0.48, 2.78, 41.67], [3.94, 2.78, 40.33], [4.8, 4.24, 39.01], [0.51, 2.77, 36.75], [4.81, 4.24, 34.48], [3.94, 2.78, 33.19], [0.49, 2.78, 31.85], [4.79, 4.23, 30.53], [3.88, 2.75, 29.33], [3.04, 1.3, 46.55], [1.33, 1.31, 44.31], [2.2, 2.78, 43.01], [3.07, 1.31, 41.67], [1.35, 1.31, 40.33], [2.22, 2.78, 39.01], [3.09, 1.31, 36.75], [2.22, 2.78, 34.48], [1.35, 1.31, 33.19], [3.07, 1.3, 31.87], [2.19, 2.77, 30.56], [1.32, 1.33, 29.19], [3.04, 4.23, 46.55], [1.33, 4.24, 44.31], [2.2, 5.71, 43.01], [3.07, 4.24, 41.67], [1.35, 4.24, 40.33], [2.22, 5.71, 39.01], [3.09, 4.24, 36.75], [2.22, 5.71, 34.48], [1.35, 4.25, 33.18], [3.06, 4.25, 31.86], [2.18, 5.69, 30.5], [1.34, 4.18, 29.16]], "relaxed_positions_A": [[3.68, 0.76, 7.21], [2.97, 7.09, 7.78], [3.41, 2.06, 7.68], [4.26, 3.02, 7.9], [3.58, 5.86, 8.04], [1.71, 14.61, 8.3], [2.76, 4.11, 8.43], [2.06, 2.29, 8.11], [1.46, 1.24, 8.75], [4.42, 6.06, 9.13], [0.21, 5.12, 9.44], [5.06, 3.16, 9.56], [4.26, 7.16, 9.88], [0.8, 1.46, 9.9], [2.26, 4.6, 10.34], [1.23, 5.5, 10.31], [0.18, 0.37, 10.68], [1.19, 6.66, 11.02], [3.78, 2.99, 11.18], [2.86, 4.08, 11.56], [3.79, 1.84, 11.9], [4.81, 0.92, 11.91], [3.61, 5.17, 12.22], [1.8, 3.64, 12.47], [2.58, 6.84, 12.49], [2.73, 1.47, 12.71], [1.83, 2.45, 13.12], [4.41, 4.88, 13.28], [0.14, 5.86, 13.69], [5.16, 0.49, 13.91], [4.39, 3.69, 13.93], [1.03, 2.15, 14.18], [2.23, 6.41, 14.49], [1.22, 5.49, 14.49], [0.27, 3.25, 14.84], [1.22, 4.33, 15.2], [3.81, 0.67, 15.35], [2.86, 6.91, 15.71], [3.8, 1.83, 16.06], [4.82, 2.75, 16.06], [3.61, 5.82, 16.37], [1.8, 0.03, 16.62], [2.58, 4.15, 16.64], [2.73, 2.2, 16.86], [1.83, 1.21, 17.27], [4.41, 6.12, 17.43], [0.14, 5.13, 17.84], [5.16, 3.17, 18.06], [4.39, 7.3, 18.08], [1.03, 1.51, 18.33], [2.23, 4.58, 18.64], [1.22, 5.5, 18.64], [0.27, 0.42, 18.99], [1.22, 6.66, 19.35], [3.81, 2.99, 19.5], [2.86, 4.08, 19.86], [3.8, 1.83, 20.21], [4.82, 0.92, 20.21], [3.61, 5.17, 20.52], [1.8, 3.64, 20.77], [2.58, 6.84, 20.8], [2.73, 1.47, 21.01], [1.83, 2.45, 21.42], [4.41, 4.88, 21.58], [0.14, 5.86, 21.99], [5.16, 0.49, 22.21], [4.39, 3.69, 22.23], [1.02, 2.16, 22.49], [2.35, 6.21, 22.7], [1.23, 5.43, 22.77], [0.24, 3.23, 23.16], [1.16, 4.32, 23.56], [3.8, 0.6, 23.79], [2.73, 6.94, 23.89], [3.81, 1.77, 24.5], [4.79, 2.71, 24.41], [3.27, 6.0, 24.93], [1.66, 0.1, 24.82], [2.27, 4.29, 25.29], [2.84, 2.05, 25.49], [1.88, 1.07, 25.71], [3.72, 6.39, 26.14], [4.16, 5.37, 26.98], [5.26, 2.92, 26.53], [3.93, 7.68, 26.59], [1.08, 1.12, 26.84], [1.23, 4.35, 26.99], [0.45, 5.45, 27.34], [0.39, 14.54, 27.34], [1.03, 6.73, 27.02], [3.68, 8.09, 7.21], [2.97, 14.42, 7.78], [3.41, 9.39, 7.68], [4.26, 10.34, 7.9], [3.58, 13.19, 8.04], [1.71, 7.28, 8.3], [2.76, 11.44, 8.43], [2.06, 9.62, 8.11], [1.46, 8.57, 8.75], [4.42, 13.38, 9.13], [0.21, 12.45, 9.44], [5.06, 10.49, 9.56], [4.26, 14.49, 9.88], [0.8, 8.79, 9.9], [2.26, 11.93, 10.34], [1.23, 12.83, 10.31], [0.18, 7.7, 10.68], [1.19, 13.98, 11.02], [3.78, 10.32, 11.18], [2.86, 11.41, 11.56], [3.79, 9.17, 11.9], [4.81, 8.25, 11.91], [3.61, 12.5, 12.22], [1.8, 10.96, 12.47], [2.58, 14.17, 12.49], [2.73, 8.8, 12.71], [1.83, 9.78, 13.12], [4.41, 12.2, 13.28], [0.14, 13.19, 13.69], [5.16, 7.82, 13.91], [4.39, 11.02, 13.93], [1.03, 9.48, 14.18], [2.23, 13.74, 14.49], [1.22, 12.82, 14.49], [0.27, 10.58, 14.84], [1.22, 11.66, 15.2], [3.81, 8.0, 15.35], [2.86, 14.24, 15.71], [3.8, 9.16, 16.06], [4.82, 10.08, 16.06], [3.61, 13.15, 16.37], [1.8, 7.36, 16.62], [2.58, 11.48, 16.64], [2.73, 9.52, 16.86], [1.83, 8.54, 17.27], [4.41, 13.44, 17.43], [0.14, 12.46, 17.84], [5.16, 10.5, 18.06], [4.39, 14.63, 18.08], [1.03, 8.84, 18.33], [2.23, 11.91, 18.64], [1.22, 12.83, 18.64], [0.27, 7.74, 18.99], [1.22, 13.98, 19.35], [3.81, 10.32, 19.5], [2.86, 11.41, 19.86], [3.8, 9.16, 20.21], [4.82, 8.24, 20.21], [3.61, 12.5, 20.52], [1.8, 10.96, 20.77], [2.58, 14.17, 20.8], [2.73, 8.8, 21.01], [1.83, 9.78, 21.42], [4.41, 12.2, 21.58], [0.14, 13.19, 21.99], [5.16, 7.82, 22.21], [4.39, 11.02, 22.23], [1.02, 9.5, 22.47], [2.27, 13.67, 22.83], [1.2, 12.8, 22.82], [0.24, 10.57, 23.13], [1.14, 11.67, 23.56], [3.75, 7.96, 23.58], [2.78, 14.21, 24.08], [3.7, 9.15, 24.22], [4.73, 10.05, 24.28], [3.36, 13.11, 24.93], [1.52, 7.49, 24.44], [2.2, 11.41, 25.23], [2.61, 9.53, 24.97], [1.6, 8.59, 25.19], [3.88, 13.21, 26.16], [4.25, 12.01, 26.8], [4.78, 10.27, 26.2], [4.16, 14.41, 26.82], [0.74, 8.84, 26.19], [1.33, 10.99, 26.97], [0.52, 12.03, 27.34], [0.18, 7.9, 27.04], [1.15, 13.33, 27.07], [0.42, 5.72, 46.53], [3.87, 5.73, 44.3], [4.74, 7.19, 42.99], [0.44, 5.73, 41.65], [3.9, 5.73, 40.31], [4.76, 7.19, 38.99], [0.47, 5.73, 36.73], [4.77, 7.19, 34.47], [3.9, 5.74, 33.15], [0.45, 5.74, 31.79], [4.74, 7.18, 30.43], [3.89, 5.66, 29.19], [0.42, 8.65, 46.53], [3.87, 8.66, 44.3], [4.74, 10.12, 42.99], [0.44, 8.66, 41.65], [3.9, 8.66, 40.31], [4.76, 10.12, 38.99], [0.47, 8.66, 36.73], [4.77, 10.13, 34.47], [3.9, 8.66, 33.12], [0.45, 8.66, 31.76], [4.75, 10.12, 30.37], [3.88, 8.61, 29.1], [3.0, 7.19, 46.53], [1.29, 7.19, 44.3], [2.16, 8.66, 42.99], [3.03, 7.19, 41.65], [1.31, 7.19, 40.31], [2.18, 8.66, 38.99], [3.05, 7.19, 36.73], [2.18, 8.66, 34.47], [1.32, 7.2, 33.14], [3.03, 7.2, 31.76], [2.14, 8.67, 30.39], [1.29, 7.16, 29.15], [0.42, 11.58, 46.53], [3.87, 11.59, 44.3], [4.74, 13.06, 42.99], [0.44, 11.59, 41.65], [3.9, 11.59, 40.31], [4.76, 13.06, 38.99], [0.47, 11.59, 36.73], [4.77, 13.06, 34.47], [3.9, 11.58, 33.13], [0.45, 11.58, 31.76], [4.74, 13.07, 30.46], [3.91, 11.63, 29.14], [3.0, 10.12, 46.53], [1.29, 10.12, 44.3], [2.16, 11.59, 42.99], [3.03, 10.12, 41.65], [1.31, 10.12, 40.31], [2.18, 11.59, 38.99], [3.05, 10.12, 36.73], [2.18, 11.59, 34.47], [1.32, 10.12, 33.13], [3.03, 10.12, 31.72], [2.16, 11.59, 30.41], [1.3, 10.19, 29.01], [0.42, 14.51, 46.53], [3.87, 14.52, 44.3], [4.74, 1.33, 42.99], [0.44, 14.52, 41.65], [3.9, 14.52, 40.31], [4.76, 1.33, 38.99], [0.47, 14.52, 36.73], [4.77, 1.33, 34.47], [3.89, 14.51, 33.16], [0.44, 14.52, 31.82], [4.74, 1.33, 30.52], [3.88, 14.57, 29.18], [3.0, 13.05, 46.53], [1.29, 13.06, 44.3], [2.16, 14.52, 42.99], [3.03, 13.06, 41.65], [1.31, 13.06, 40.31], [2.18, 14.52, 38.99], [3.05, 13.05, 36.73], [2.18, 14.52, 34.47], [1.31, 13.04, 33.15], [3.03, 13.04, 31.79], [2.16, 14.57, 30.52], [1.32, 13.15, 29.24], [0.42, 2.79, 46.53], [3.87, 2.8, 44.3], [4.74, 4.26, 42.99], [0.44, 2.8, 41.65], [3.9, 2.8, 40.31], [4.76, 4.26, 38.99], [0.47, 2.79, 36.73], [4.77, 4.26, 34.47], [3.89, 2.8, 33.16], [0.44, 2.8, 31.83], [4.75, 4.25, 30.51], [3.85, 2.78, 29.29], [3.0, 1.32, 46.53], [1.29, 1.33, 44.3], [2.16, 2.8, 42.99], [3.03, 1.33, 41.65], [1.31, 1.33, 40.31], [2.18, 2.8, 38.99], [3.05, 1.33, 36.73], [2.18, 2.8, 34.47], [1.31, 1.33, 33.17], [3.02, 1.33, 31.84], [2.15, 2.78, 30.54], [1.27, 1.36, 29.17], [3.0, 4.25, 46.53], [1.29, 4.26, 44.3], [2.16, 5.73, 42.99], [3.03, 4.26, 41.65], [1.31, 4.26, 40.31], [2.18, 5.73, 38.99], [3.05, 4.26, 36.73], [2.18, 5.73, 34.47], [1.31, 4.27, 33.16], [3.02, 4.27, 31.83], [2.15, 5.7, 30.46], [1.3, 4.19, 29.16]], "largest_force_eV_per_A": 0.071}, "notes_on_the_results": {"warnings": ["LiB₃O₅'s bare levels, and so the dipole, are those of its partly filled plane, and may be far from a real surface's. So may the line-up, where the crystals hardly bond.", "The joined cell has rearranged, moving an atom of O in LiB₃O₅ by 1.5 Å, and another search could end elsewhere."]}, "run_times": ["structure search with the learned potential PET-MAD and D3 (300 atoms): 1,842 s on 16 vCPUs (AMD EPYC).", "r²SCAN+rVV10 potentials and edges of a bulk crystal in our DFT code (36 atoms): 8 s on 16 vCPUs (AMD EPYC).", "HSE06 band edges of a bulk crystal in our DFT code (36 atoms): 11 s on 60 vCPUs (AMD EPYC).", "r²SCAN+rVV10 relaxation of a slab in our DFT code, 7 runs (120 to 300 atoms): 100 to 3,044 s each on 16 vCPUs (Intel Xeon).", "r²SCAN+rVV10 single point of a slab in our DFT code, 3 runs (300 atoms): 181 to 470 s each on 60 vCPUs (Intel Xeon).", "r²SCAN+rVV10 single point of a slab in our DFT code, 4 runs (120 to 180 atoms): 53 to 114 s each on 16 vCPUs (AMD EPYC, Intel Xeon)."]}